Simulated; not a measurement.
{"series": "Adsorption of butanal on bare oxides", "what_changes": "the oxide", "about": "These values are gathered from the members' own records, and the series may have further members that aren't given here. A pair of members is compared in the methods that have both. The methods disagree on it if two put it in opposite orders, each by more than any stated margin, and it's otherwise too close to tell if one is within that margin. Signs are counted likewise. A percentage is null where the mean size is within the margin. Agreement between methods doesn't show that they're right.", "quantities": [{"quantity": "adsorption energy, in eV", "methods_and_checks": ["Plane-wave PAW DFT, with one adsorbate in a periodic slab's cell. A learned potential proposed the poses, r²SCAN+rVV10 relaxed the best, and the other functionals took its lowest structure, which they relaxed again on metals and left as it was elsewhere, so another form may be lower in them. Each value is for the lowest structure found in which the adsorbate stays whole, counted from the clean slab and the free adsorbate, and is negative for binding. A member that reacted in every start, or in effect in its lowest structure, is missing. Reactions weren't searched for and no barrier was calculated, so a member with no remark on a lower product may be only metastable too. Members can also differ in their cell, as each one's coverage shows, and unlike surfaces in their slab's thickness and in how fully they're ended."], "members": [{"member": "bare Cu₂O(111)", "note": "0.8 per nm²; O bonded to the surface's Cu at 1.87 Å; counted from another form of the clean slab, 0.11 eV below its first in r²SCAN+rVV10", "r²SCAN+rVV10": -1.33, "rev-vdW-DF2": -1.13, "RPBE-D3": -1.2, "HSE06-D3": -1.35, "ωB97M-V": -1.38}, {"member": "bare α-MoO₃(010)", "note": "0.8 per nm²; no bond to the surface", "r²SCAN+rVV10": -0.52, "rev-vdW-DF2": -0.38, "RPBE-D3": -0.34, "HSE06-D3": -0.4, "ωB97M-V": -0.5}, {"member": "bare monoclinic WO₃(001)", "note": "0.9 per nm²; O bonded to the surface's W at 2.26 Å", "r²SCAN+rVV10": -1.42, "rev-vdW-DF2": -1.2, "RPBE-D3": -0.92, "HSE06-D3": -1.21, "ωB97M-V": -1.39}], "agreement": {"margin": 0.05, "all methods": {"on_each_member's_sign": {"agree": 3, "disagree": 0}, "on_each_pair's_order": {"agree": 2, "disagree": 1}}, "rev-vdW-DF2 against r²SCAN+rVV10": {"on_each_member's_sign": {"agree": 3, "disagree": 0}, "on_each_pair's_order": {"agree": 3, "disagree": 0}, "mean_difference": 0.187, "mean_absolute_difference_as_percent_of_the_mean_size": 17.1, "mean_absolute_difference_in_changes_between_members_as_percent_of_their_mean_size": 8.9}, "RPBE-D3 against r²SCAN+rVV10": {"on_each_member's_sign": {"agree": 3, "disagree": 0}, "on_each_pair's_order": {"agree": 2, "disagree": 1}, "mean_difference": 0.27, "mean_absolute_difference_as_percent_of_the_mean_size": 24.8, "mean_absolute_difference_in_changes_between_members_as_percent_of_their_mean_size": 41.1}, "HSE06-D3 against r²SCAN+rVV10": {"on_each_member's_sign": {"agree": 3, "disagree": 0}, "on_each_pair's_order": {"agree": 2, "disagree": 1}, "mean_difference": 0.103, "mean_absolute_difference_as_percent_of_the_mean_size": 10.7, "mean_absolute_difference_in_changes_between_members_as_percent_of_their_mean_size": 25.6}, "ωB97M-V against r²SCAN+rVV10": {"on_each_member's_sign": {"agree": 3, "disagree": 0}, "on_each_pair's_order": {"agree": 2, "disagree": 0, "too_close_to_tell": 1}, "mean_difference": 0.0, "mean_absolute_difference_as_percent_of_the_mean_size": 3.1, "mean_absolute_difference_in_changes_between_members_as_percent_of_their_mean_size": 8.9}}}]}